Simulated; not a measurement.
{"formula": "CuCo4GaS8", "space_group": "F-43m", "property": "elastic stiffness", "method": {"name": "r²SCAN, from the stresses under strains of about 1% with the atoms relaxed, at 0 K", "program": "dft", "known_error": "In our tests of r²SCAN on semiconductors and insulators without moments, the bulk modulus was typically 6% from the measured one (167 crystals), and the shear modulus 4%, mostly too high (57)."}, "notes": ["The constants are the independent ones, in Voigt's notation.", "The first three moduli are a polycrystal's, as Hill's means of Reuss's and Voigt's bounds, and they give the sound speeds and the Debye temperature. The hydrostatic bulk modulus is a single crystal's, in the limit of zero pressure. The minimum conductivity is Cahill's estimate of what vibrations alone would carry in the same solid fully disordered, at high temperature, and isn't the crystal's.", "An elastically stable crystal can still have unstable vibrations.", "The remaining notes are on the crystal's structure and ground state.", "r²SCAN puts Cu's and Ag's filled d levels too high, so such a compound's gap is typically 0.6 to 1.1 eV too narrow, and can close."], "structure": {"cell": {"a": 9.534}, "sites": [["Cu", "4a", 0, 0, 0], ["Co", "16e", 0.6277, 0.6277, 0.6277], ["Ga", "4c", 0.25, 0.25, 0.25], ["S", "16e", 0.3886, 0.3886, 0.3886], ["S", "16e", 0.8615, 0.8615, 0.8615]], "relaxed_in": "r²SCAN", "starting_structure": "a guess, made by putting other elements into another crystal's structure, and relaxing or resizing it with learned potentials"}, "values": {"bulk_modulus_GPa": 120, "shear_modulus_GPa": 65.6, "young_modulus_GPa": 166, "poisson_ratio": 0.27, "elastically_stable": true, "elastic_constants_GPa": {"C11": 192, "C12": 83.3, "C44": 74.3}, "density_g_per_cm3": 4.79, "hydrostatic_bulk_modulus_GPa": 120, "bulk_modulus_bounds_GPa": [120, 120], "shear_modulus_bounds_GPa": [64.8, 66.3], "universal_anisotropy_index": 0.12, "bulk_over_shear_modulus": 1.82, "young_moduli_along_x_y_z_GPa": [142, 142, 142], "linear_compressibilities_along_x_y_z_per_TPa": [2.79, 2.79, 2.79], "longitudinal_sound_speed_km_per_s": 6.57, "transverse_sound_speed_km_per_s": 3.7, "mean_sound_speed_km_per_s": 4.12, "debye_temperature_K": 492, "minimum_lattice_thermal_conductivity_W_per_m_K": 1.3}, "ground_state": {"method": "r²SCAN", "program": "dft", "energy_above_hull_meV_per_atom": 0, "magnetic_order": "none"}, "run_times": {"this_property": ["r²SCAN relaxation in a fixed cell for the elastic constants, 3 runs (14 atoms, 6×6×6 k-mesh): from 8 s (1 step) to 29 s (4 steps) on 16 vCPUs (AMD EPYC), summing to 65 s."]}}